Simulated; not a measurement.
{"material": "A monolayer of NbOBr₂, of NbOI₂'s type, at +4% strain along x (with y held), with 180° walls", "series": ["180° walls in a monolayer of NbOBr₂: the strain along x (with y held) changes"], "method": "Plane-wave PAW DFT in VASP, with static nuclei and no spin or spin–orbit coupling, for a free-standing layer. The layer's type of structure is assumed, and it may never have been made in that form. Stripes of the two polarities, with two uncharged walls along the first lattice vector, are relaxed in r²SCAN+rVV10, PBEsol and LDA, each on its own uniform layer's lattice, at 500 eV and 7×2 k-points in the wider cell. The starts aren't shaken, so a wall may be at a minimum or at the top of its barrier to motion, and no reconstruction was searched for. The FFT grids are set by hand, so that compared runs share them, and VASP warns wherever one is under its accurate size.", "definitions": "The layer has metal–oxygen chains along x, which halogens bridge along y, in a rectangular cell of 8 atoms. Its polar shift is the metals' along x, from midway between their oxygens. The pairing is the difference between the long and short metal–metal distances along y. A wall's energy is half the stripes' over the uniform layer's in the same cell, per length, and is negative if stripes are preferred. It's a lone wall's only where the stripes reach nearly the whole uniform shift. Its width is twice the uniform shift over the steepest gradient between rows, and so can't be much under their spacing.", "known_errors": ["These walls weren't checked against measurements. Their energy follows the depth of the polar well, which differs widely between the methods."], "walls that start within a pair of chains, in a period of 2 cells": {"energy_of_a_wall_meV_per_A": {"r²SCAN+rVV10": 2.81, "PBEsol": 2.55, "LDA": 1.74}, "share_of_the_uniform_shift_that_the_stripes_reach": {"r²SCAN+rVV10": 0.99, "PBEsol": 0.99, "LDA": 0.98}, "r²SCAN+rVV10": {"distance_between_walls_A": 7.0, "polar_shift_of_each_row_A": [-0.232, 0.232, 0.232, -0.232], "polar_shift_with_no_walls_A": 0.235}}, "walls that start within a pair of chains, in a period of 4 cells": {"energy_of_a_wall_meV_per_A": {"r²SCAN+rVV10": 2.82, "PBEsol": 2.58, "LDA": 1.77}, "width_A": {"r²SCAN+rVV10": 3.0, "PBEsol": 3.0, "LDA": 3.0}, "share_of_the_uniform_shift_that_the_stripes_reach": {"r²SCAN+rVV10": 1.0, "PBEsol": 1.0, "LDA": 1.0}, "r²SCAN+rVV10": {"distance_between_walls_A": 14.0, "polar_shift_of_each_row_A": [-0.232, 0.232, 0.235, 0.235, 0.232, -0.232, -0.235, -0.235], "polar_shift_with_no_walls_A": 0.235}}, "walls that start between two pairs of chains, in a period of 2 cells": {"energy_of_a_wall_meV_per_A": {"r²SCAN+rVV10": 0.75, "PBEsol": 1.15, "LDA": 0.86}, "share_of_the_uniform_shift_that_the_stripes_reach": {"r²SCAN+rVV10": 1.0, "PBEsol": 1.0, "LDA": 0.99}, "r²SCAN+rVV10": {"distance_between_walls_A": 7.0, "polar_shift_of_each_row_A": [-0.234, -0.234, 0.234, 0.234], "polar_shift_with_no_walls_A": 0.235}}, "walls that start between two pairs of chains, in a period of 4 cells": {"energy_of_a_wall_meV_per_A": {"r²SCAN+rVV10": 0.73, "PBEsol": 1.15, "LDA": 0.87}, "width_A": {"r²SCAN+rVV10": 4.0, "PBEsol": 4.0, "LDA": 3.9}, "share_of_the_uniform_shift_that_the_stripes_reach": {"r²SCAN+rVV10": 1.0, "PBEsol": 1.0, "LDA": 1.0}, "r²SCAN+rVV10": {"distance_between_walls_A": 14.0, "polar_shift_of_each_row_A": [-0.235, -0.234, 0.234, 0.235, 0.235, 0.234, -0.234, -0.235], "polar_shift_with_no_walls_A": 0.235}}, "lower_wall_in_the_wider_stripes": {"r²SCAN+rVV10": "between two pairs of chains", "PBEsol": "between two pairs of chains", "LDA": "between two pairs of chains"}, "methods_agree_on_its_energy's_sign": "yes", "r²SCAN+rVV10_structure_of_the_wider_stripes_with_walls_between_two_pairs_of_chains": {"cell_A": [[4.0239, 0.0, 0.0], [0.0, 27.9952, 0.0], [0.0, 0.0, 19.0]], "fractional_positions": {"Nb": "0.9420 0.9463 0.5000; 0.9432 0.0537 0.5000; 0.0823 0.1963 0.5000; 0.0835 0.3037 0.5000; 0.0835 0.4463 0.5000; 0.0823 0.5537 0.5000; 0.9432 0.6963 0.5000; 0.9420 0.8037 0.5000", "O": "0.5003 0.9451 0.5000; 0.5013 0.0549 0.5000; 0.5241 0.1951 0.5000; 0.5251 0.3049 0.5000; 0.5251 0.4451 0.5000; 0.5241 0.5549 0.5000; 0.5013 0.6951 0.5000; 0.5003 0.8049 0.5000", "Br": "0.0021 0.0000 0.6100; 0.0021 0.0000 0.3900; 0.0127 0.1250 0.5927; 0.0127 0.1250 0.4073; 0.0234 0.2500 0.6100; 0.0234 0.2500 0.3900; 0.0120 0.3750 0.5926; 0.0120 0.3750 0.4074; 0.0234 0.5000 0.6100; 0.0234 0.5000 0.3900; 0.0127 0.6250 0.5927; 0.0127 0.6250 0.4073; 0.0021 0.7500 0.6100; 0.0021 0.7500 0.3900; 0.0134 0.8750 0.5926; 0.0134 0.8750 0.4074"}}, "run_times": ["r²SCAN+rVV10 relaxation in VASP, 6 runs (8 atoms): 693 to 2,684 s each on 16 vCPUs (AMD EPYC).", "r²SCAN+rVV10 relaxation in VASP, 7 runs (8 to 32 atoms): 395 to 2,617 s each on 32 vCPUs (AMD EPYC, Intel Xeon).", "PBEsol relaxation in VASP, 7 runs (8 to 16 atoms): 261 to 1,353 s each on 16 vCPUs (AMD EPYC, Intel Xeon).", "PBEsol relaxation in VASP, 3 runs (32 atoms): 674 to 1,735 s each on 32 vCPUs (AMD EPYC).", "LDA relaxation in VASP, 7 runs (8 to 16 atoms): 259 to 5,249 s each on 16 vCPUs (AMD EPYC, Intel Xeon).", "LDA relaxation in VASP, 3 runs (32 atoms): 606 to 2,311 s each on 32 vCPUs (AMD EPYC)."]}